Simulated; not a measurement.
{"material": "amorphous SiO₂ on 4H-SiC(11-20), slab 1 of 3", "what": "A dielectric film's permittivity, and the inverse capacitance of its ideal interface, calculated in r²SCAN+rVV10", "check_against_measurements": "Neither the interface capacitance nor the permittivity was checked against measurements on such a channel. On six capacitors the same method's interface capacitance failed its check, doing worse than guessing. So it is only this model interface's, and shouldn't be taken for a real device's.", "starting_cell": "A slab has 17 Å of the channel, at r²SCAN's lattice from VASP, under 14 Å of the insulator, in a cell of 107 Å² with vacuum on both sides. Hydrogen closes the channel's back, and one of its deep planes is held. The film is one small network of tetrahedra, which stands in for the glass but repeats with the cell. Its own bonds all join a cation to an anion, hydrogen closes its top, and the interface is abrupt, with no interlayer. The channel has 16 cut bonds. By our own rule, those of its less electronegative atoms go to the film's anions, and any others to its cations. 16 networks were annealed by switching bonds under a model of springs. The learned potential PET-MAD relaxed 12 of low energy, of which 12 kept their bonds. r²SCAN in our DFT code (PAW, 500 eV) relaxed the lowest 3 of those to 0.04 eV/Å. The runs that made it aren't among those below.", "relaxation": "r²SCAN+rVV10 in our DFT code relaxed that cell again, to 0.01 eV/Å, on r²SCAN's lattice, at which it leaves the channel in slight tension (about 0.6% in Ge), with no spin and with only its lowest 3 Å held. No atom moved more than 1.06 Å. It wasn't searched for unstable modes.", "warnings": ["The channel is only about 2 to 3 nm thick, so it is a quantum well and not a wafer's inversion layer. The inverse capacitance includes the carriers' depth in it, and so depends on its thickness, on their sign and density, and on whether the interface holds them. In many such cells they spread through the whole well.", "The k-mesh is too coarse to resolve the subbands away from Γ, or any other valleys, and there is no spin–orbit coupling. Neither effect was tested.", "So small a cell of a glass gives only rough values."], "definitions": "The permittivity is along the film's normal. For a film of thickness t, 1/C per area is t/(ε ε₀) plus this one interface's inverse capacitance, and a capacitor's other interface adds its own. t counts from an arbitrary plane between the two sides, at the height 25.34 Å in the structure below, and each Å by which that plane is moved into the film adds 11.29/ε m²/F. A negative value only means that the film acts thinner than t. The added oxide thickness is the same quantity in Å of SiO₂. The channel's quantum capacitance is left out, and is a further term in series, which can be far larger.", "with_relaxed_ions": {"method": "r²SCAN+rVV10, on 3×3 k-points with 0.026 eV of Fermi–Dirac smearing. A charged sheet over the film draws in 3×10¹² holes per cm², and the values come from a straight line through the potential's change in the film. The ions relax in its field, at 0 K, with the film free along its normal and in shear but clamped in its plane. Constant forces cancel those that the first relaxation left.", "program": "Our DFT code (PAW, 500 eV)", "known_error": "The inverse capacitance depends on the model by several m²/F. Two of CaF₂ on Si(111), with 20 and 30 Å of Si, differ by 3.2. Four of SiO₂ on Si(001), with different bonding, were nearly 5 apart in a trial, which missed our bar of 2.9. The permittivity's error is unknown here. In thicker, unstrained crystalline films on metals it was a median of 4% from measurements, but four of five above 30 were 18 to 110% too high.", "warnings": ["Some of these results are doubtful; see the notes after them."], "why_null": "The film is too thin or uneven for one permittivity, which varies by 7% in its middle. The inverse capacitance's own estimated error is 1.6 m²/F.", "errors_from_the_lines_bend_and_any_leak_alone": {"permittivity": 0.2, "inverse_capacitance_m2_per_F": 2.0}, "static_permittivity": null, "inverse_interface_capacitance_m2_per_F": null, "added_oxide_thickness_A": null, "notes_on_the_results": {"warnings": ["The gate stack's results may be inaccurate because the permittivity varies by 6.8% near the middle of the film. Use a thicker film of one material."]}}, "with_frozen_ions": {"method": "r²SCAN+rVV10, on 3×3 k-points with 0.026 eV of Fermi–Dirac smearing. A charged sheet over the film draws in 3×10¹² holes per cm², and the values come from a straight line through the potential's change in the film. The ions are frozen.", "program": "Our DFT code (PAW, 500 eV)", "known_error": "The inverse capacitance depends on the model by several m²/F. Two of CaF₂ on Si(111), with 20 and 30 Å of Si, differ by 3.2. Four of SiO₂ on Si(001), with different bonding, were nearly 5 apart in a trial, which missed our bar of 2.9. The permittivity's error is unknown here. In thicker, unstrained crystalline films on metals it was 5% too high on average.", "warnings": ["Some of these results are doubtful; see the notes after them."], "why_null": "The film is too thin or uneven for one permittivity, which varies by 5% in its middle. The inverse capacitance's own estimated error is 1.9 m²/F.", "errors_from_the_lines_bend_and_any_leak_alone": {"permittivity": 0.1, "inverse_capacitance_m2_per_F": 2.0}, "electronic_permittivity": null, "inverse_interface_capacitance_m2_per_F": null, "added_oxide_thickness_A": null, "notes_on_the_results": {"warnings": ["The gate stack's results may be inaccurate because the permittivity varies by 4.6% near the middle of the film. Use a thicker film of one material."]}}, "structure": {"about": "As relaxed above.", "cell_in_the_plane_A": [[10.656, 0.0], [0.0, 10.071]], "symbols": "Si C Si C Si C Si C Si C Si C Si C Si C Si C Si C Si C Si C Si C Si C Si C Si C Si C Si C Si C Si C Si C Si C Si C Si C Si C Si C Si C Si C Si C Si C Si C Si C Si C Si C Si C Si C Si C Si C Si C Si C Si C Si C Si C Si C Si C Si C Si C Si C Si C Si C Si C Si C Si C Si C Si C Si C Si C Si C Si C Si C Si C Si C Si C Si C Si C Si C Si C Si C Si C Si C Si C Si C Si C Si C Si C Si C Si C Si C Si C Si C Si C Si C Si C Si C Si C Si C Si C Si C Si C Si C Si C Si C Si C Si C Si C Si C H H H H H H H H H H H H H H H H Si Si Si Si Si Si Si Si Si Si Si Si Si Si Si Si Si Si Si Si Si Si Si Si Si Si Si Si Si Si Si Si Si Si Si O O O O O O O O O O O O O O O O O O O O O O O O O O O O O O O O O O O O O O O O O O O O O O O O O O O O O O O O O O O O O O O O O O H H H H H H H H", "positions_A": "0.18 10.03 24.66; 10.65 1.83 24.93; 1.74 2.55 24.74; 1.74 4.44 24.64; 1.64 7.46 24.42; 1.90 9.28 24.66; 3.50 5.09 24.62; 3.44 6.99 24.60; 5.47 0.03 24.65; 5.36 1.91 24.71; 7.14 2.55 24.72; 7.17 4.43 24.77; 6.89 7.45 24.45; 7.17 9.30 24.65; 8.91 5.19 24.64; 8.70 7.05 24.57; 0.84 5.01 23.07; 0.77 6.89 22.96; 2.71 10.05 23.14; 2.63 1.89 23.18; 4.43 2.52 23.14; 4.41 4.41 23.11; 4.37 7.56 23.06; 4.51 9.46 23.11; 6.19 5.00 23.14; 6.10 6.87 22.96; 8.03 10.04 23.14; 7.98 1.88 23.17; 9.75 2.51 23.25; 9.73 4.41 23.12; 9.69 7.58 23.06; 9.84 9.47 23.11; 0.02 0.01 21.57; 10.65 1.91 21.65; 1.77 2.51 21.60; 1.77 4.39 21.56; 1.73 7.56 21.50; 1.80 9.45 21.57; 3.54 5.04 21.56; 3.50 6.93 21.53; 5.35 0.00 21.57; 5.32 1.90 21.59; 7.10 2.50 21.60; 7.09 4.39 21.60; 7.07 7.55 21.51; 7.12 9.44 21.57; 8.86 5.03 21.57; 8.83 6.93 21.53; 0.88 5.03 20.02; 0.86 6.93 19.98; 2.67 0.00 20.03; 2.66 1.89 20.05; 4.43 2.52 20.05; 4.43 4.40 20.03; 4.42 7.55 20.01; 4.45 9.44 20.03; 6.20 5.03 20.04; 6.19 6.92 19.99; 8.00 10.07 20.03; 7.99 1.89 20.06; 9.76 2.52 20.08; 9.76 4.40 20.04; 9.75 7.55 20.01; 9.78 9.44 20.03; 0.00 0.00 18.50; 10.65 1.89 18.52; 1.77 2.51 18.51; 1.77 4.40 18.49; 1.77 7.55 18.47; 1.78 9.44 18.49; 3.55 5.03 18.49; 3.54 6.93 18.47; 5.33 0.00 18.49; 5.33 1.89 18.51; 7.10 2.51 18.51; 7.10 4.40 18.50; 7.09 7.55 18.47; 7.11 9.44 18.49; 8.87 5.03 18.50; 8.87 6.93 18.48; 0.88 5.03 16.95; 0.88 6.93 16.94; 2.67 0.00 16.96; 2.66 1.89 16.97; 4.44 2.52 16.96; 4.44 4.40 16.96; 4.44 7.55 16.94; 4.44 9.44 16.95; 6.21 5.03 16.96; 6.21 6.93 16.94; 7.99 0.00 16.96; 7.99 1.89 16.97; 9.77 2.52 16.97; 9.76 4.40 16.96; 9.76 7.55 16.95; 9.77 9.44 16.96; 0.00 0.00 15.42; 0.00 1.89 15.43; 1.78 2.52 15.42; 1.77 4.40 15.42; 1.77 7.55 15.41; 1.78 9.44 15.42; 3.55 5.03 15.42; 3.55 6.93 15.41; 5.33 0.00 15.42; 5.33 1.89 15.42; 7.10 2.52 15.43; 7.10 4.40 15.42; 7.10 7.55 15.41; 7.10 9.44 15.42; 8.88 5.03 15.42; 8.88 6.93 15.41; 0.89 5.03 13.88; 0.89 6.93 13.87; 2.66 10.07 13.88; 2.66 1.89 13.89; 4.44 2.52 13.88; 4.44 4.40 13.88; 4.44 7.55 13.88; 4.44 9.44 13.88; 6.21 5.03 13.88; 6.21 6.93 13.88; 7.99 10.07 13.88; 7.99 1.89 13.89; 9.77 2.52 13.89; 9.77 4.40 13.88; 9.77 7.55 13.88; 9.77 9.44 13.88; 0.00 0.00 12.35; 0.00 1.89 12.35; 1.78 2.52 12.35; 1.78 4.40 12.34; 1.77 7.55 12.34; 1.78 9.44 12.34; 3.55 5.03 12.34; 3.55 6.93 12.34; 5.33 0.00 12.34; 5.33 1.89 12.35; 7.10 2.52 12.35; 7.10 4.40 12.34; 7.10 7.55 12.34; 7.10 9.44 12.34; 8.88 5.03 12.35; 8.88 6.93 12.34; 0.89 5.04 10.81; 0.89 6.93 10.80; 2.67 0.00 10.81; 2.66 1.89 10.81; 4.44 2.52 10.81; 4.44 4.40 10.81; 4.44 7.55 10.80; 4.44 9.44 10.81; 6.21 5.04 10.81; 6.22 6.93 10.80; 7.99 0.00 10.81; 7.99 1.89 10.81; 9.77 2.52 10.81; 9.77 4.40 10.81; 9.77 7.55 10.80; 9.77 9.44 10.81; 0.01 0.00 9.27; 0.00 1.89 9.27; 1.77 2.52 9.27; 1.78 4.41 9.27; 1.78 7.56 9.27; 1.78 9.44 9.27; 3.55 5.04 9.27; 3.55 6.93 9.27; 5.33 0.00 9.27; 5.33 1.89 9.27; 7.10 2.52 9.27; 7.10 4.41 9.27; 7.11 7.56 9.27; 7.10 9.44 9.27; 8.87 5.04 9.27; 8.88 6.93 9.27; 0.88 5.05 7.74; 0.87 6.92 7.76; 2.67 0.01 7.74; 2.68 1.89 7.76; 4.44 2.53 7.75; 4.47 4.39 7.77; 4.45 7.56 7.75; 4.41 9.42 7.77; 6.21 5.05 7.74; 6.20 6.92 7.76; 8.00 0.01 7.74; 8.01 1.89 7.76; 9.76 2.53 7.75; 9.79 4.39 7.77; 9.77 7.56 7.75; 9.74 9.42 7.77; 1.57 4.59 6.50; 1.38 7.29 6.86; 1.99 9.62 6.50; 2.18 2.26 6.87; 5.12 2.06 6.51; 3.95 4.73 6.86; 3.76 7.09 6.51; 4.93 9.77 6.86; 6.90 4.59 6.50; 6.70 7.29 6.87; 7.31 9.62 6.50; 7.51 2.26 6.87; 10.45 2.06 6.51; 9.28 4.73 6.86; 9.09 7.09 6.51; 10.26 9.77 6.86; 6.65 5.33 26.35; 5.79 3.29 28.44; 6.40 2.96 35.09; 8.50 9.39 36.35; 4.28 8.39 34.46; 7.42 9.55 31.31; 8.57 8.57 25.75; 5.69 7.26 30.26; 5.67 1.90 37.96; 5.48 9.13 37.13; 9.60 0.16 33.54; 8.76 1.58 38.40; 4.72 6.46 38.10; 10.33 5.99 32.93; 5.43 0.83 32.97; 3.11 3.09 39.08; 3.35 8.53 25.77; 9.32 3.60 36.17; 9.53 1.93 26.61; 0.22 2.97 33.68; 2.80 2.42 32.17; 1.74 5.61 29.02; 5.67 5.84 35.21; 8.04 7.00 28.18; 3.04 8.29 28.86; 8.74 3.18 29.02; 9.68 5.75 30.14; 9.46 0.57 29.39; 1.69 7.05 37.60; 0.83 5.28 26.03; 4.28 2.60 26.08; 4.21 4.59 30.56; 8.76 6.48 35.64; 1.67 0.13 30.49; 1.50 8.43 33.01; 0.52 5.16 29.99; 0.87 6.89 25.75; 4.86 6.88 34.27; 3.15 6.73 38.28; 1.04 6.88 32.82; 7.26 2.67 28.60; 5.73 4.35 34.56; 5.69 2.50 36.45; 0.28 9.32 33.58; 9.00 0.16 37.63; 1.77 2.62 33.41; 9.42 2.80 37.56; 6.10 6.76 25.76; 4.45 8.06 29.60; 8.63 4.57 29.81; 4.34 8.80 36.02; 5.18 9.44 33.62; 3.13 4.92 29.40; 7.17 1.88 38.55; 8.56 9.59 32.47; 4.61 9.52 25.91; 4.86 2.30 27.56; 9.39 6.94 29.07; 9.52 6.48 34.22; 6.88 9.35 36.36; 2.74 2.09 25.98; 4.21 4.24 25.84; 2.74 8.44 34.03; 9.58 0.73 27.77; 7.18 6.41 35.39; 9.97 1.71 33.18; 5.85 4.68 27.60; 9.27 5.20 36.48; 10.60 3.21 35.26; 9.33 2.06 30.02; 5.56 7.86 38.13; 2.02 1.65 30.96; 9.65 3.20 27.66; 6.57 8.16 31.29; 8.02 5.74 27.16; 8.95 0.10 35.02; 1.92 7.20 29.29; 9.97 4.78 25.82; 6.71 6.90 29.07; 4.00 1.47 32.64; 6.34 0.64 31.64; 8.02 1.95 25.97; 10.56 4.38 32.94; 5.22 3.51 29.92; 9.09 7.87 36.40; 5.09 0.39 37.93; 0.13 10.01 30.07; 5.06 5.93 30.96; 7.98 3.20 35.35; 1.40 5.10 27.52; 9.98 9.32 25.85; 8.08 8.33 27.27; 6.23 1.81 33.98; 3.10 8.07 27.27; 4.98 5.72 36.67; 2.57 9.80 29.21; 3.40 3.88 31.77; 2.00 9.11 31.64; 9.43 6.31 31.62; 4.72 2.79 38.89; 8.17 9.77 29.88; 2.95 4.00 40.22; 5.21 5.61 39.18; 9.38 1.51 39.72; 2.58 3.72 37.84; 0.65 6.42 38.44; 1.63 6.48 36.23; 2.39 1.82 39.32; 1.49 8.52 37.53"}, "run_times": ["r²SCAN+rVV10 relaxation of the stack in our DFT code (317 atoms): 368 s on 60 vCPUs (Intel Xeon).", "r²SCAN+rVV10 gating of the stack with frozen ions in our DFT code (317 atoms): 679 s on 32 vCPUs (AMD EPYC).", "r²SCAN+rVV10 gating of the stack with relaxed ions in our DFT code (317 atoms): 2,529 s on 60 vCPUs (Intel Xeon)."]}